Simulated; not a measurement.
{"formula": "V4InC3", "space_group": "P6_3/mmc", "property": "plasma frequency and Fermi velocity", "method": {"name": "r²SCAN", "program": "The DFT code and BoltzTraP2 26.3.1", "known_error": "In our tests on 28 metals, its plasma frequencies missed the measured ones by 13% in the median and were mostly too high, most of all in the magnets Fe and FeSn, at 1.7 and 2.6 times the measured."}, "notes": ["BoltzTraP2 interpolated the bands from 736 irreducible k-points. The sums over the Fermi surface are at 300 K, without spin–orbit coupling. The plasma frequency is Drude's, unscreened. All electrons are taken to have one mean free path λ, which isn't calculated. Correlations that make electrons heavier are left out."], "structure": {"cell": {"a": 2.951, "c": 23.315}, "sites": [["V", "4e", 0, 0, 0.1486], ["V", "4f", "1/3", "2/3", 0.0524], ["In", "2c", "1/3", "2/3", 0.25], ["C", "2a", 0, 0, 0], ["C", "4f", "1/3", "2/3", 0.6045]], "relaxed_in": "r²SCAN", "starting_structure": "a guess, made by putting other elements into a known structure and scaling its cell"}, "values": {"plasma_frequency_eV": 2.5, "rms_fermi_velocity_1e5_m_per_s": 2.63, "resistivity_times_mean_free_path_1e-16_ohm_m2": 22.9, "lowest_plasma_frequency_eV": 1.46, "highest_plasma_frequency_eV": 2.88, "resistivity_times_mean_free_path_along_best_axis_1e-16_ohm_m2": 17.7, "resistivity_times_mean_free_path_along_worst_axis_1e-16_ohm_m2": 55.2}, "ground_state": {"method": "r²SCAN", "program": "dft", "energy_above_hull_meV_per_atom": 35, "magnetic_order": "none"}, "notes_on_the_results": {"notes": ["The plasma frequency is 2.88 eV in the ab plane and 1.46 along c, with a root mean square of 2.50. On their own k-mesh, these sums have 0.38 states per eV and atom at the Fermi level.", "The resistivity times λ is 17.7 × 10⁻¹⁶ Ω m² in the ab plane and 55.2 along c, with a harmonic mean of 22.9."]}, "run_times": {"this_property": ["r²SCAN single point with band energies, 7 runs (16 atoms, 338 k-points): from 7 s (bands at 60 k-points) to 23 s (bands at 736 k-points) on 16 vCPUs (AMD EPYC), summing to 1.9 min.", "BoltzTraP2, band interpolation and Boltzmann transport, 4 runs (16 atoms): from 3 s (11 bands, 288 irreducible k-points) to 9 s (11 bands, 736 irreducible k-points) on 4 vCPUs (AMD EPYC), summing to 20 s.", "Together these used 32 vCPU-minutes."]}}